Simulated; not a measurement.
{"material": "I4₁/amd NbBO₄(110) on R-3 MgPdF₆(11-20)", "family": "junctions of semiconductors and insulators", "design": {"substrate": "MgPdF6", "film": "NbBO4", "fit": 1}, "method": "One abrupt interface between two stoichiometric slabs in vacuum, at 0 K, with the film strained to the substrate. Indices are on the axes of each space group's standard setting. Each crystal was relaxed beforehand in r²SCAN+rVV10 in VASP. The learned potential PET-MAD ranked its faces and endings, and with D3 chose the arrangement, and but for magnetic metals and some other magnets set the film's thinning and inner displacements and each slab's far face, which DFT holds as they are. r²SCAN+rVV10 in our DFT code (PAW, 480 eV, dipole correction) relaxed up to 6 Å on each side of the interface, and the same atoms of each slab alone, for up to three pairs of endings. The values are those of the pair with the highest work of separation less the cost of its two cuts, which is the potential's less what the bare slabs gain in DFT. Band edges are those of the unstrained bulk crystals in HSE06, plus any spin–orbit shift from r²SCAN in VASP, lined up by the atoms' potentials in each slab's middle, and followed to the interface along any field there.", "check_against_measurements": {"summary": "The valence offsets were compared with published measurements on 103 pairs, whatever face was measured, and the conduction offsets on 40, many of them derived from measured gaps. They were 0.91 and 0.93 eV off (root mean square). Half of the valence offsets were within 0.38 eV, but 19 missed by over 1 eV, and the worst by 3.9 eV. Sorted afterwards, those with a face that is said to be made neutral by a partly filled plane, or with a warning of a field, did no better than predicting no change, and those with a gap of over 6 eV were about 1.2 eV off. The work and the dipole are unchecked. About a fifth of the library was added after this comparison: most of its magnets, ordered alloys and semimetals, every crystal of over 24 atoms, and those with Pr, Nd or a noble gas.", "properties": {"valence offset": {"bar": "missed, with a mean error in a change of 0.92 eV, against a bar of 0.35 and 1.76 for predicting no change", "least_change_taken_as_resolved": "0.95 eV"}, "conduction offset": {"bar": "missed, with a mean error in a change of 0.70 eV, against a bar of 0.35 and 1.42 for predicting no change", "least_change_taken_as_resolved": "0.95 eV"}}}, "known_limit": "Our DFT code often warns that a k-mesh, which is shifted off Γ, lacks the crystal's symmetry. For 107 bulk crystals with that warning, the HSE06 gaps were within 0.1 eV of VASP's. Its effect on the slabs is untested.", "warnings": ["Nothing tests how far the two crystals would react in time, or whether this interface could be grown. Other faces, endings or oxygen contents can give very different values."], "caution": "Some of these results are doubtful; see the notes after them.", "substrate": {"formula": "MgPdF6", "space_group": "R-3", "lattice_lengths_A": [4.859, 4.859, 13.521], "face": "(11-20)", "cells_in_the_ending": 1, "outer_planes_before_relaxing": "F, F₂ at 0.8 Å, MgPd at 1.6 Å, F₃ at 2.4 Å (the cut goes through a plane of F₃, and leaves it partly filled, with F)", "on_the_relaxed_bare_face": "each element's outermost atom lies at a depth of 0.0 Å for F, 1.5 Å for Pd and 1.9 Å for Mg", "hse06_gap_eV": 4.24, "r2scan_rvv10_gap_without_spin_orbit_coupling_eV": 2.47, "spin_orbit_coupling_included": true, "bare_ionisation_energy_eV": 11.3, "bare_electron_affinity_eV": 7.06}, "film": {"formula": "NbBO4", "space_group": "I4_1/amd", "lattice_lengths_A": [6.216, 6.216, 5.482], "face": "(110)", "cells_in_the_ending": 1, "outer_planes_before_relaxing": "O₂, NbB at 0.8 Å, O₂ at 1.6 Å, O₂ at 2.2 Å", "on_the_relaxed_bare_face": "each element's outermost atom lies at a depth of 0.0 Å for O, 1.3 Å for B and 1.4 Å for Nb", "note": "The lattice lengths are the unstrained crystal's, and the bare levels the strained film's.", "hse06_gap_eV": 4.3, "r2scan_rvv10_gap_without_spin_orbit_coupling_eV": 3.18, "spin_orbit_coupling_included": true, "bare_ionisation_energy_eV": 9.58, "bare_electron_affinity_eV": 5.28}, "fit": "3 cells of NbBO₄(110) on 2 of MgPdF₆(11-20), with [1-1-1] along [1-10-1], in 75.9 Å² and 272 atoms; the film is strained by +2.5% and +2.3% in the plane and −2.5% along its normal", "values": {"valence_offset_eV": 1.54, "conduction_offset_eV": 1.61, "work_of_separation_J_per_m2": 0.89, "shortest_distance_across_A": 1.87, "interface_dipole_eV": -0.17, "alignment": "staggered (type II), with the lower conduction edge in MgPdF₆ and the higher valence edge in NbBO₄"}, "standard_errors": {}, "definitions": {"valence_offset_eV": "The film's valence edge less the substrate's.", "conduction_offset_eV": "The film's conduction edge less the substrate's.", "work_of_separation_J_per_m2": "The energy to part the interface into two relaxed slabs, with the film still strained.", "shortest_distance_across_A": "The shortest distance between an atom of the substrate and one of the film.", "interface_dipole_eV": "How far joining raises the film's levels against the substrate's, from where a common vacuum level puts them."}, "search": ["the learned potential PET-MAD, with D3's dispersion, relaxed 32 placings, and has a work of separation of 0.95 J/m² for this one", "MgPdF₆ ends, before relaxing and in one cell of its face, in F, F₂ at 0.8 Å, MgPd at 1.6 Å, F₃ at 2.4 Å (the cut goes through a plane of F₃, and leaves it partly filled, with F)", "NbBO₄ ends, before relaxing and in one cell of its face, in O₂, NbB at 0.8 Å, O₂ at 1.6 Å, O₂ at 2.2 Å"], "other_endings": [], "bonding": "shortest distance across 1.87 Å (Nb–F, the film's atom first); contacts within 1.17 times their covalent radii and 0.7 Å of both atoms' shortest: Nb–F 4.0 per nm² at 1.87–2.19 Å, O–Mg 2.6 per nm² at 1.99–2.08 Å, O–Pd 1.3 per nm² at 2.00 Å", "structure": {"cell_A": [[5.309, 0.0, 0.0], [1.722, 14.29, 0.0], [0.0, 0.0, 51.2]], "symbols": "F F F Mg Pd F F F F F F Mg Pd F F F F F F Mg Pd F F F F F F Mg Pd F F F F F F Mg Pd F F F F F F Mg Pd F F F F F F Mg Pd F F F F F F Mg Pd F F F F F F Mg Pd F F F F F F Mg Pd F F F F F F Mg Pd F F F F F F Mg Pd F F F F F F Mg Pd F F F F F F Mg Pd F F F F F F Mg Pd F F F F F F Mg Pd F F F O O Nb B O O O O Nb B O O O O Nb B O O O O Nb B O O O O Nb B O O O O Nb B O O O O Nb B O O O O Nb B O O O O Nb B O O O O Nb B O O O O Nb B O O O O Nb B O O O O Nb B O O O O Nb B O O O O Nb B O O O O Nb B O O O O Nb B O O O O Nb B O O O O Nb B O O O O Nb B O O O O Nb B O O O O Nb B O O O O Nb B O O O O Nb B O O", "substrate_atoms": 128, "positions_from_the_learned_potential_A": [[3.67, 0.38, 6.75], [1.11, 0.43, 7.37], [3.37, 5.28, 7.69], [2.97, 3.75, 8.73], [3.54, 7.14, 8.26], [2.87, 1.85, 8.81], [5.17, 6.64, 9.24], [1.21, 4.13, 9.27], [2.53, 6.65, 9.88], [4.04, 4.17, 10.22], [5.43, 1.87, 10.14], [0.87, 7.14, 10.83], [5.71, 3.58, 10.94], [0.7, 5.33, 11.66], [2.09, 3.03, 11.64], [3.63, 0.55, 11.76], [4.82, 3.01, 12.51], [1.02, 0.54, 12.47], [3.31, 5.39, 12.57], [3.08, 3.57, 13.32], [3.52, 7.14, 13.32], [2.88, 1.75, 14.06], [5.16, 6.61, 14.14], [1.4, 4.12, 14.19], [2.54, 6.6, 14.88], [4.09, 4.11, 14.93], [5.52, 1.82, 15.01], [0.86, 7.14, 15.75], [0.43, 3.57, 15.75], [0.65, 5.33, 16.49], [2.08, 3.04, 16.57], [3.63, 0.55, 16.62], [4.77, 3.02, 17.31], [1.01, 0.53, 17.36], [3.29, 5.39, 17.44], [3.08, 3.57, 18.18], [3.52, 7.14, 18.18], [2.88, 1.75, 18.91], [5.16, 6.61, 19.0], [1.4, 4.12, 19.05], [2.54, 6.6, 19.74], [4.09, 4.11, 19.79], [5.52, 1.82, 19.87], [0.86, 7.14, 20.61], [0.43, 3.57, 20.61], [5.93, 5.33, 21.35], [2.08, 3.04, 21.44], [3.57, 0.53, 21.42], [4.76, 3.01, 22.16], [0.99, 0.52, 22.26], [3.24, 5.42, 22.29], [3.11, 3.61, 23.03], [3.48, 7.15, 23.08], [2.92, 1.78, 23.72], [5.12, 6.63, 23.94], [1.28, 4.23, 23.72], [2.53, 6.62, 24.69], [4.11, 4.23, 24.67], [5.51, 1.9, 24.61], [0.1, 0.07, 25.3], [0.54, 3.63, 25.34], [0.75, 5.35, 26.26], [2.22, 3.02, 25.8], [5.4, 3.05, 27.17], [4.54, 7.53, 6.75], [1.97, 7.58, 7.37], [4.23, 12.43, 7.69], [3.83, 10.9, 8.73], [4.4, 14.28, 8.26], [3.73, 9.0, 8.81], [6.03, 13.79, 9.24], [2.07, 11.28, 9.27], [3.39, 13.79, 9.88], [4.9, 11.31, 10.22], [6.29, 9.01, 10.14], [1.73, 14.28, 10.83], [6.57, 10.73, 10.94], [1.56, 12.47, 11.66], [2.96, 10.18, 11.64], [4.49, 7.69, 11.76], [5.69, 10.16, 12.51], [1.88, 7.68, 12.47], [4.17, 12.53, 12.57], [3.95, 10.72, 13.32], [4.38, 14.29, 13.32], [3.74, 8.9, 14.06], [6.02, 13.76, 14.14], [2.26, 11.27, 14.19], [3.4, 13.74, 14.88], [4.95, 11.25, 14.93], [6.38, 8.96, 15.01], [1.72, 14.29, 15.75], [1.29, 10.72, 15.75], [1.51, 12.47, 16.49], [2.94, 10.18, 16.57], [4.49, 7.69, 16.62], [5.63, 10.17, 17.31], [1.87, 7.68, 17.36], [4.15, 12.54, 17.44], [3.95, 10.72, 18.18], [4.38, 14.29, 18.18], [3.74, 8.9, 18.91], [6.02, 13.76, 19.0], [2.26, 11.27, 19.05], [3.4, 13.74, 19.74], [4.95, 11.25, 19.79], [6.38, 8.96, 19.87], [1.72, 14.29, 20.61], [1.29, 10.72, 20.61], [1.51, 12.47, 21.36], [2.92, 10.19, 21.49], [4.46, 7.69, 21.54], [5.65, 10.18, 22.19], [1.84, 7.7, 22.28], [4.15, 12.51, 22.41], [3.98, 10.67, 23.1], [2.67, 0.02, 23.01], [3.81, 8.85, 23.88], [6.07, 13.83, 23.79], [2.39, 11.09, 24.2], [3.57, 13.85, 24.7], [5.09, 10.87, 24.84], [1.5, 8.85, 25.4], [6.08, 7.11, 25.48], [1.39, 10.69, 25.84], [6.67, 12.59, 25.87], [3.03, 10.43, 26.93], [4.65, 12.59, 27.08], [3.29, 0.78, 44.45], [5.37, 12.48, 44.45], [6.68, 11.39, 43.49], [5.19, 13.78, 43.71], [3.93, 14.06, 42.84], [6.45, 13.5, 42.85], [0.55, 1.48, 42.18], [2.81, 11.79, 42.19], [2.54, 13.78, 41.43], [4.02, 11.4, 41.4], [4.49, 0.63, 40.64], [4.17, 12.64, 40.64], [6.82, 12.65, 40.06], [1.84, 0.62, 40.06], [5.19, 13.78, 39.28], [6.67, 11.4, 39.29], [5.47, 11.8, 38.51], [3.19, 1.47, 38.51], [3.74, 13.38, 37.91], [6.65, 14.18, 37.92], [4.02, 11.4, 37.14], [2.54, 13.78, 37.14], [2.39, 12.53, 36.36], [0.96, 0.73, 36.36], [3.61, 0.73, 35.78], [5.04, 12.53, 35.78], [6.67, 11.4, 35.0], [5.19, 13.78, 35.0], [3.99, 14.18, 34.22], [6.39, 13.38, 34.23], [0.53, 1.47, 33.63], [2.82, 11.8, 33.63], [2.54, 13.78, 32.86], [4.02, 11.4, 32.86], [4.49, 0.63, 32.12], [4.17, 12.63, 32.11], [1.54, 12.62, 31.5], [1.77, 0.61, 31.5], [5.18, 13.71, 30.73], [1.39, 11.37, 30.69], [5.54, 11.74, 29.91], [3.15, 1.51, 30.02], [3.99, 13.39, 29.37], [6.6, 14.28, 29.4], [4.48, 1.98, 28.65], [1.78, 13.77, 28.2], [2.27, 12.55, 28.04], [5.17, 0.53, 27.28], [2.67, 10.31, 44.45], [3.03, 7.72, 44.45], [4.33, 6.63, 43.49], [2.85, 9.01, 43.71], [1.59, 9.3, 42.84], [4.11, 8.74, 42.85], [5.23, 11.01, 42.18], [5.78, 7.03, 42.19], [5.5, 9.02, 41.43], [1.68, 6.63, 41.4], [3.87, 10.15, 40.64], [1.82, 7.88, 40.64], [4.47, 7.88, 40.06], [6.53, 10.15, 40.06], [2.85, 9.02, 39.28], [4.33, 6.63, 39.29], [3.13, 7.03, 38.51], [2.57, 11.0, 38.51], [1.4, 8.62, 37.91], [4.3, 9.42, 37.92], [1.67, 6.63, 37.14], [5.5, 9.02, 37.14], [5.35, 7.77, 36.36], [5.65, 10.26, 36.36], [2.99, 10.26, 35.78], [2.7, 7.77, 35.78], [4.33, 6.63, 35.0], [2.85, 9.02, 35.0], [1.65, 9.41, 34.22], [4.05, 8.62, 34.23], [5.22, 11.0, 33.63], [5.78, 7.03, 33.63], [5.5, 9.01, 32.86], [1.68, 6.63, 32.86], [3.89, 10.14, 32.08], [1.83, 7.88, 32.07], [4.5, 7.91, 31.47], [1.25, 10.11, 31.48], [2.91, 9.06, 30.64], [4.35, 6.66, 30.74], [3.16, 7.06, 29.94], [2.63, 10.97, 29.96], [1.51, 8.65, 29.23], [4.38, 9.38, 29.1], [3.98, 11.59, 28.5], [5.63, 9.01, 28.32], [5.78, 7.66, 27.54], [5.65, 10.23, 27.51], [5.63, 5.54, 44.45], [0.68, 2.96, 44.45], [1.99, 1.87, 43.49], [5.81, 4.25, 43.71], [4.55, 4.53, 42.84], [1.76, 3.97, 42.85], [2.89, 6.24, 42.18], [3.43, 2.26, 42.19], [3.16, 4.25, 41.43], [4.64, 1.87, 41.4], [1.52, 5.39, 40.64], [4.79, 3.11, 40.64], [2.13, 3.12, 40.06], [4.18, 5.38, 40.06], [5.81, 4.25, 39.28], [1.98, 1.87, 39.29], [0.79, 2.27, 38.51], [5.53, 6.24, 38.51], [4.36, 3.86, 37.91], [1.96, 4.65, 37.92], [4.64, 1.87, 37.14], [3.16, 4.25, 37.14], [3.01, 3.01, 36.36], [3.3, 5.5, 36.36], [5.96, 5.5, 35.78], [5.67, 3.01, 35.78], [1.99, 1.87, 35.0], [5.81, 4.25, 35.0], [4.61, 4.65, 34.22], [1.71, 3.86, 34.23], [2.88, 6.24, 33.63], [3.44, 2.27, 33.63], [3.16, 4.25, 32.86], [4.64, 1.87, 32.86], [1.52, 5.38, 32.11], [4.77, 3.13, 32.09], [2.08, 3.11, 31.53], [4.18, 5.42, 31.52], [5.78, 4.25, 30.73], [1.93, 1.86, 30.74], [0.74, 2.3, 29.91], [5.54, 6.26, 29.95], [4.36, 4.01, 29.36], [1.89, 4.64, 29.41], [1.71, 6.59, 28.67], [3.09, 4.28, 28.57], [3.0, 2.96, 27.99], [3.04, 5.55, 27.78]], "relaxed_positions_A": [[3.67, 0.38, 6.75], [1.11, 0.43, 7.37], [3.37, 5.28, 7.69], [2.97, 3.75, 8.73], [3.54, 7.14, 8.26], [2.87, 1.85, 8.81], [5.17, 6.64, 9.24], [1.21, 4.13, 9.27], [2.53, 6.65, 9.88], [4.04, 4.17, 10.22], [5.43, 1.87, 10.14], [0.87, 7.14, 10.83], [5.71, 3.58, 10.94], [0.7, 5.33, 11.66], [2.09, 3.03, 11.64], [3.63, 0.55, 11.76], [4.82, 3.01, 12.51], [1.02, 0.54, 12.47], [3.31, 5.39, 12.57], [3.08, 3.57, 13.32], [3.52, 7.14, 13.32], [2.88, 1.75, 14.06], [5.16, 6.61, 14.14], [1.4, 4.12, 14.19], [2.54, 6.6, 14.88], [4.09, 4.11, 14.93], [5.52, 1.82, 15.01], [0.86, 7.14, 15.75], [0.43, 3.57, 15.75], [0.65, 5.33, 16.49], [2.08, 3.04, 16.57], [3.63, 0.55, 16.62], [4.77, 3.02, 17.31], [1.01, 0.53, 17.36], [3.29, 5.39, 17.44], [3.08, 3.57, 18.18], [3.52, 7.14, 18.18], [2.88, 1.75, 18.91], [5.16, 6.61, 19.0], [1.4, 4.12, 19.05], [2.54, 6.6, 19.74], [4.09, 4.11, 19.79], [5.52, 1.82, 19.87], [0.86, 7.14, 20.61], [0.43, 3.57, 20.61], [5.94, 5.33, 21.33], [2.08, 3.04, 21.42], [3.57, 0.52, 21.4], [4.74, 3.01, 22.14], [1.0, 0.51, 22.23], [3.25, 5.42, 22.28], [3.09, 3.62, 23.07], [3.48, 7.14, 23.07], [2.91, 1.77, 23.68], [5.12, 6.64, 23.94], [1.27, 4.2, 23.67], [2.5, 6.6, 24.63], [4.1, 4.22, 24.66], [5.48, 1.87, 24.59], [0.1, 0.07, 25.34], [0.53, 3.61, 25.31], [0.78, 5.32, 26.17], [2.22, 2.99, 25.75], [5.38, 3.09, 27.12], [4.54, 7.53, 6.75], [1.97, 7.58, 7.37], [4.23, 12.43, 7.69], [3.83, 10.9, 8.73], [4.4, 14.28, 8.26], [3.73, 9.0, 8.81], [6.03, 13.79, 9.24], [2.07, 11.28, 9.27], [3.39, 13.79, 9.88], [4.9, 11.31, 10.22], [6.29, 9.01, 10.14], [1.73, 14.28, 10.83], [6.57, 10.73, 10.94], [1.56, 12.47, 11.66], [2.96, 10.18, 11.64], [4.49, 7.69, 11.76], [5.69, 10.16, 12.51], [1.88, 7.68, 12.47], [4.17, 12.53, 12.57], [3.95, 10.72, 13.32], [4.38, 14.29, 13.32], [3.74, 8.9, 14.06], [6.02, 13.76, 14.14], [2.26, 11.27, 14.19], [3.4, 13.74, 14.88], [4.95, 11.25, 14.93], [6.38, 8.96, 15.01], [1.72, 14.29, 15.75], [1.29, 10.72, 15.75], [1.51, 12.47, 16.49], [2.94, 10.18, 16.57], [4.49, 7.69, 16.62], [5.63, 10.17, 17.31], [1.87, 7.68, 17.36], [4.15, 12.54, 17.44], [3.95, 10.72, 18.18], [4.38, 14.29, 18.18], [3.74, 8.9, 18.91], [6.02, 13.76, 19.0], [2.26, 11.27, 19.05], [3.4, 13.74, 19.74], [4.95, 11.25, 19.79], [6.38, 8.96, 19.87], [1.72, 14.29, 20.61], [1.29, 10.72, 20.61], [1.51, 12.46, 21.35], [2.92, 10.2, 21.48], [4.47, 7.68, 21.53], [5.63, 10.17, 22.17], [1.85, 7.68, 22.25], [4.17, 12.51, 22.38], [3.98, 10.7, 23.15], [2.68, 0.02, 23.0], [3.79, 8.84, 23.86], [6.07, 13.85, 23.76], [2.39, 11.08, 24.18], [3.56, 13.84, 24.66], [5.08, 10.81, 24.82], [1.55, 8.83, 25.43], [6.05, 7.13, 25.54], [1.39, 10.68, 25.86], [6.62, 12.58, 25.82], [3.02, 10.43, 26.94], [4.65, 12.6, 27.09], [3.28, 0.79, 44.45], [5.36, 12.5, 44.45], [6.66, 11.41, 43.49], [5.18, 13.79, 43.71], [3.92, 14.07, 42.84], [6.44, 13.51, 42.85], [0.53, 1.49, 42.19], [2.8, 11.8, 42.19], [2.52, 13.79, 41.43], [4.01, 11.41, 41.4], [4.48, 0.64, 40.64], [4.16, 12.65, 40.64], [6.8, 12.66, 40.06], [1.83, 0.63, 40.06], [5.18, 13.79, 39.28], [6.66, 11.41, 39.29], [5.46, 11.81, 38.51], [3.18, 1.49, 38.51], [3.73, 13.4, 37.91], [6.63, 14.19, 37.92], [4.01, 11.41, 37.14], [2.53, 13.79, 37.14], [2.38, 12.55, 36.36], [0.95, 0.75, 36.36], [3.6, 0.75, 35.78], [5.03, 12.55, 35.78], [6.66, 11.41, 35.0], [5.18, 13.79, 35.0], [3.98, 14.19, 34.22], [6.38, 13.4, 34.23], [0.52, 1.49, 33.63], [2.81, 11.81, 33.63], [2.52, 13.79, 32.86], [4.01, 11.41, 32.86], [4.47, 0.64, 32.1], [4.17, 12.64, 32.1], [1.53, 12.63, 31.48], [1.76, 0.62, 31.49], [5.18, 13.72, 30.74], [1.38, 11.38, 30.68], [5.53, 11.76, 29.88], [3.13, 1.51, 30.01], [3.95, 13.41, 29.38], [6.58, 14.29, 29.38], [4.45, 1.99, 28.66], [1.78, 13.79, 28.19], [2.27, 12.57, 27.99], [5.19, 0.56, 27.26], [2.66, 10.32, 44.45], [3.01, 7.73, 44.45], [4.32, 6.64, 43.49], [2.84, 9.03, 43.71], [1.58, 9.31, 42.84], [4.1, 8.75, 42.85], [5.22, 11.02, 42.19], [5.76, 7.04, 42.19], [5.49, 9.03, 41.43], [1.67, 6.65, 41.4], [3.86, 10.17, 40.64], [1.81, 7.89, 40.64], [4.46, 7.9, 40.06], [6.52, 10.16, 40.06], [2.84, 9.03, 39.28], [4.32, 6.65, 39.29], [3.12, 7.05, 38.51], [2.56, 11.01, 38.51], [1.38, 8.63, 37.91], [4.29, 9.43, 37.92], [1.66, 6.65, 37.14], [5.49, 9.03, 37.14], [5.34, 7.78, 36.36], [5.64, 10.27, 36.36], [2.98, 10.27, 35.78], [2.69, 7.78, 35.78], [4.32, 6.65, 35.0], [2.83, 9.03, 35.0], [1.64, 9.43, 34.22], [4.04, 8.63, 34.23], [5.21, 11.01, 33.63], [5.77, 7.05, 33.63], [5.49, 9.03, 32.86], [1.66, 6.65, 32.86], [3.88, 10.15, 32.07], [1.82, 7.9, 32.06], [4.49, 7.93, 31.46], [1.23, 10.13, 31.45], [2.89, 9.06, 30.66], [4.34, 6.67, 30.74], [3.16, 7.09, 29.93], [2.62, 10.98, 29.94], [1.51, 8.67, 29.2], [4.39, 9.39, 29.09], [3.97, 11.61, 28.52], [5.62, 9.01, 28.33], [5.76, 7.64, 27.54], [5.64, 10.23, 27.49], [5.62, 5.56, 44.45], [0.67, 2.97, 44.45], [1.98, 1.88, 43.49], [5.8, 4.26, 43.71], [4.54, 4.55, 42.84], [1.75, 3.99, 42.85], [2.88, 6.26, 42.19], [3.42, 2.28, 42.19], [3.15, 4.27, 41.43], [4.63, 1.89, 41.4], [1.51, 5.4, 40.64], [4.78, 3.13, 40.64], [2.12, 3.13, 40.06], [4.17, 5.4, 40.06], [5.8, 4.27, 39.28], [1.97, 1.88, 39.29], [0.77, 2.28, 38.51], [5.52, 6.25, 38.51], [4.35, 3.87, 37.91], [1.95, 4.67, 37.92], [4.63, 1.88, 37.14], [3.15, 4.27, 37.14], [3.0, 3.02, 36.36], [3.29, 5.51, 36.36], [5.95, 5.51, 35.78], [5.65, 3.02, 35.78], [1.97, 1.88, 35.0], [5.8, 4.27, 35.0], [4.6, 4.67, 34.22], [1.7, 3.87, 34.23], [2.87, 6.25, 33.63], [3.43, 2.28, 33.63], [3.15, 4.27, 32.86], [4.63, 1.89, 32.86], [1.51, 5.4, 32.09], [4.76, 3.14, 32.07], [2.06, 3.12, 31.51], [4.16, 5.43, 31.51], [5.77, 4.27, 30.74], [1.91, 1.87, 30.74], [0.72, 2.32, 29.89], [5.53, 6.27, 29.95], [4.35, 4.01, 29.33], [1.88, 4.65, 29.39], [1.71, 6.61, 28.69], [3.07, 4.29, 28.55], [2.99, 2.97, 27.96], [3.01, 5.56, 27.76]], "largest_force_eV_per_A": 0.061}, "notes_on_the_results": {"warnings": ["Alone, the slab of MgPdF₆ has states deep in its gap, as a face that isn't fully reconstructed does. Its bare levels, the dipole and the work may therefore be far from a real surface's, and so may the line-up where the crystals hardly bond.", "The joined cell has rearranged, moving an atom of F in MgPdF₆ by 2.6 Å and an atom of O in NbBO₄ by 1.2 Å, and another search could end elsewhere.", "The crystals have begun to react or mix, and the values include that. These atoms have lost at least half of their shortest bonds to their own crystal, and are bonded to the other: 1 F of MgPdF₆ (from Pd to Nb).", "Alone, the slab of NbBO₄ has rearranged, moving an atom of O by 1.5 Å. Its bare levels are that slab's, and the work is measured against it."]}, "run_times": ["structure search with the learned potential PET-MAD and D3 (272 atoms): 1,675 s on 16 vCPUs (AMD EPYC).", "r²SCAN+rVV10 potentials and edges of a bulk crystal in our DFT code, 2 runs (8 to 12 atoms): 6 to 14 s each on 16 vCPUs (AMD EPYC, Intel Xeon).", "HSE06 band edges of a bulk crystal in our DFT code, 2 runs (8 to 12 atoms): 11 to 21 s each on 16 vCPUs (AMD EPYC, Intel Xeon).", "r²SCAN+rVV10 relaxation of a slab in our DFT code, 3 runs (128 to 272 atoms): 131 to 2,209 s each on 16 vCPUs (AMD EPYC).", "r²SCAN+rVV10 single point of a slab in our DFT code, 3 runs (128 to 272 atoms): 64 to 480 s each on 16 vCPUs (AMD EPYC, Intel Xeon)."]}